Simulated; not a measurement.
{"material": "P6₃/mmc PdTe(10-10) on Fm-3m Ba₂MgWO₆(110)", "family": "metals on semiconductors and insulators", "design": {"substrate": "Ba2MgWO6", "film": "PdTe", "fit": 1}, "method": "One abrupt interface between two stoichiometric slabs in vacuum, at 0 K, with the film strained to the substrate. Indices are on the axes of each space group's standard setting. Each crystal was relaxed beforehand in r²SCAN+rVV10 in VASP. The learned potential PET-MAD ranked its faces and endings, and with D3 chose the arrangement, and but for magnetic metals and some other magnets set the film's thinning and inner displacements and each slab's far face, which DFT holds as they are. r²SCAN+rVV10 in our DFT code (PAW, 480 eV, dipole correction) relaxed up to 6 Å on each side of the interface, and the same atoms of each slab alone, for up to three pairs of endings. The values are those of the pair with the highest work of separation less the cost of its two cuts, which is the potential's less what the bare slabs gain in DFT. Band edges are those of the unstrained bulk crystals in HSE06, plus any spin–orbit shift from r²SCAN in VASP, lined up by the atoms' potentials in each slab's middle, and followed to the interface along any field there.", "check_against_measurements": {"summary": "The barriers were compared with published measurements on 249 pairs, whatever face was measured and with a pair's two barriers related by its measured gap, and were 0.45 eV off for electrons and 0.53 for holes (root mean square), with the largest misses on wide gaps. Their differences between two substrates under one metal beat predicting none, though for electrons only narrowly without the gaps of over 5 eV, but those between two metals on one substrate didn't: they were 0.44 eV off against 0.38, though 70% of those measured at 0.2 eV or more had the right sign. The works were compared with those of 62 pairs, mostly from liquid drops on ceramics or glass and then raised by 28% (the median by which the solid metals' calculated surface energies exceed their liquids' measured surface tensions), and were 0.76 J/m² too high on average, most of all on nitrides, SiC and diamond, and their differences were worse than predicting none (1.04 against 0.54 J/m²). The dipole is unchecked. Where two metals' barriers were calculated to differ by 0.65 eV or more, the measured difference was typically a third of that, so a ranking of metals is the calculation's, and may not hold in real contacts. The 25 electron barriers that were calculated at 0.6 eV or less, with 1.5 eV or more for holes, were 0.5 eV too low on average. About a fifth of the library was added after this comparison: most of its magnets, ordered alloys and semimetals, every crystal of over 24 atoms, and those with Pr, Nd or a noble gas. Eleven electron barriers with those metals, seven of them Cr's, were then 0.77 eV off, or 0.43 without Cr on BN, which was 2.2 eV too low. Three more were stopped unfinished.", "properties": {"electron barrier": {"bar": "missed, with an error in a change of substrate of 0.63 eV, against a bar of 0.40 and 1.31 for predicting no change", "least_change_taken_as_resolved": "0.65 eV"}, "hole barrier": {"bar": "missed, with an error in a change of substrate of 0.80 eV, against a bar of 0.40 and 1.71 for predicting no change", "least_change_taken_as_resolved": "0.8 eV"}}, "failed": {"a barrier's change between two metals on one substrate": "an error of 0.44 eV, against a bar of 0.40 and 0.38 for predicting no change", "work of separation": "an error in a change of 1.04 J/m², against a bar of 0.45 and 0.54 for predicting no change"}}, "known_limit": "Against measurements of liquid metals on crystals with a gap, this method's works of separation did worse than predicting no change. They are those of ideal, clean faces, and can be many times the measured ones, above all on diamond, SiC and nitrides. Our DFT code often warns that a k-mesh, which is shifted off Γ, lacks the crystal's symmetry. For 107 bulk crystals with that warning, the HSE06 gaps were within 0.1 eV of VASP's. Its effect on the slabs is untested.", "warnings": ["Nothing tests how far the two crystals would react in time, or whether this interface could be grown. Other faces, endings or oxygen contents can give very different values."], "caution": "Some of these results are doubtful; see the notes after them.", "substrate": {"formula": "Ba2MgWO6", "space_group": "Fm-3m", "lattice_lengths_A": [8.076, 8.076, 8.076], "face": "(110)", "cells_in_the_ending": 1, "outer_planes_before_relaxing": "O₂, Ba₂MgWO₂ at 1.4 Å, O₄ at 2.8 Å (the cut goes through a plane of O₄, and leaves it partly filled, with O₂)", "on_the_relaxed_bare_face": "each element's outermost atom lies at a depth of 0.0 Å for O, 1.1 Å for W, 1.3 Å for Ba and 1.6 Å for Mg", "hse06_gap_eV": 4.29, "r2scan_rvv10_gap_without_spin_orbit_coupling_eV": 3.31, "spin_orbit_coupling_included": true, "bare_ionisation_energy_eV": 7.06, "bare_electron_affinity_eV": 2.77}, "film": {"formula": "PdTe", "space_group": "P6_3/mmc", "lattice_lengths_A": [4.17, 4.17, 5.708], "face": "(10-10)", "cells_in_the_ending": 1, "outer_planes_before_relaxing": "Te, Pd₂ at 1.2 Å, Te at 2.4 Å", "on_the_relaxed_bare_face": "each element's outermost atom lies at a depth of 0.0 Å for Te and 1.2 Å for Pd", "note": "The lattice lengths are the unstrained crystal's, and the bare levels the strained film's.", "bare_work_function_eV": 4.97}, "fit": "2 cells of PdTe(10-10) on 1 of Ba₂MgWO₆(110), with [0001] along [1-10], in 46.1 Å² and 102 atoms; the film is strained by +0.0% and −3.2% in the plane and +2.5% along its normal", "values": {"electron_barrier_eV": 0.81, "hole_barrier_eV": 3.48, "work_of_separation_J_per_m2": 0.55, "shortest_distance_across_A": 2.01, "interface_dipole_eV": 1.39}, "standard_errors": {}, "definitions": {"electron_barrier_eV": "The substrate's conduction edge less the Fermi level.", "hole_barrier_eV": "The Fermi level less the substrate's valence edge.", "work_of_separation_J_per_m2": "The energy to part the interface into two relaxed slabs, with the film still strained.", "shortest_distance_across_A": "The shortest distance between an atom of the substrate and one of the film.", "interface_dipole_eV": "How far joining raises the film's levels against the substrate's, from where a common vacuum level puts them."}, "search": ["the learned potential PET-MAD, with D3's dispersion, relaxed 32 placings, and has a work of separation of 0.57 J/m² for this one", "Ba₂MgWO₆ ends, before relaxing and in one cell of its face, in O₂, Ba₂MgWO₂ at 1.4 Å, O₄ at 2.8 Å (the cut goes through a plane of O₄, and leaves it partly filled, with O₂)", "PdTe ends, before relaxing and in one cell of its face, in Te, Pd₂ at 1.2 Å, Te at 2.4 Å"], "other_endings": [], "bonding": "shortest distance across 2.01 Å (Te–O, the film's atom first); contacts within 1.17 times their covalent radii and 0.7 Å of both atoms' shortest: Te–O 2.2 per nm² at 2.01 Å, Te–Mg 2.2 per nm² at 3.05 Å, Te–Ba 4.3 per nm² at 3.71 Å, Pd–Ba 4.3 per nm² at 4.07 Å", "structure": {"cell_A": [[5.71, 0.0, 0.0], [0.0, 8.076, 0.0], [0.0, 0.0, 48.0]], "symbols": "O O Ba Ba Mg W O O O O O O Ba Ba Mg W O O O O O O Ba Ba Mg W O O O O O O Ba Ba Mg W O O O O O O Ba Ba Mg W O O O O O O Ba Ba Mg W O O O O O O Ba Ba Mg W O O O O Te Pd Pd Te Te Pd Pd Te Te Pd Pd Te Te Pd Pd Te Te Pd Pd Te Te Pd Pd Te Te Pd Pd Te Te Pd Pd Te", "substrate_atoms": 70, "positions_from_the_learned_potential_A": [[4.3, 4.04, 6.6], [1.41, 4.04, 6.6], [2.86, 2.2, 7.88], [2.86, 5.88, 7.88], [5.71, 0.0, 8.17], [5.71, 4.04, 7.7], [5.71, 6.05, 7.84], [5.71, 2.03, 7.85], [1.37, 4.04, 9.25], [4.34, 4.04, 9.25], [1.54, 8.07, 9.32], [4.17, 8.07, 9.32], [0.0, 5.98, 10.7], [0.0, 2.1, 10.69], [2.85, 4.04, 10.71], [2.86, 0.0, 10.75], [2.85, 1.92, 10.73], [2.85, 6.16, 10.74], [4.22, 0.0, 12.09], [1.49, 0.0, 12.09], [4.35, 4.04, 12.22], [1.36, 4.04, 12.22], [2.86, 2.02, 13.58], [2.86, 6.06, 13.58], [0.0, 0.0, 13.58], [0.0, 4.04, 13.58], [0.0, 5.97, 13.58], [0.0, 2.11, 13.58], [1.36, 4.04, 14.95], [4.35, 4.04, 14.95], [1.49, 0.0, 15.07], [4.22, 0.0, 15.07], [0.0, 6.06, 16.44], [0.0, 2.02, 16.44], [2.86, 4.04, 16.44], [2.86, 0.0, 16.44], [2.86, 1.93, 16.44], [2.86, 6.15, 16.44], [4.22, 0.0, 17.8], [1.49, 0.0, 17.8], [4.35, 4.04, 17.93], [1.36, 4.04, 17.93], [2.86, 2.02, 19.29], [2.86, 6.06, 19.29], [0.0, 0.0, 19.29], [0.0, 4.04, 19.29], [0.0, 5.97, 19.29], [0.0, 2.11, 19.29], [1.36, 4.04, 20.66], [4.35, 4.04, 20.66], [1.5, 0.0, 20.84], [4.24, 8.07, 20.85], [0.01, 6.04, 22.13], [0.01, 2.04, 22.13], [2.83, 4.04, 22.14], [2.87, 0.0, 22.18], [2.86, 1.92, 22.19], [2.86, 6.16, 22.18], [4.17, 8.07, 23.63], [1.53, 0.0, 23.59], [4.33, 4.04, 23.56], [1.4, 4.04, 23.65], [2.8, 2.1, 25.07], [2.81, 5.98, 25.07], [0.02, 0.0, 24.85], [5.59, 4.04, 24.95], [5.68, 5.98, 24.93], [5.68, 2.1, 24.93], [1.41, 4.04, 26.25], [4.33, 4.04, 26.24], [4.15, 6.05, 41.4], [2.75, 8.07, 40.14], [5.55, 8.07, 40.14], [1.29, 2.02, 39.06], [4.15, 8.07, 37.71], [2.71, 6.05, 36.51], [5.59, 6.05, 36.51], [1.3, 8.07, 35.26], [4.16, 6.06, 34.07], [2.72, 8.07, 32.81], [5.56, 8.07, 32.82], [1.27, 2.02, 31.61], [4.1, 0.0, 30.32], [2.69, 6.1, 29.08], [5.53, 6.09, 29.16], [1.2, 0.0, 27.69], [4.15, 2.02, 41.4], [2.75, 4.03, 40.14], [5.55, 4.04, 40.14], [1.29, 6.05, 39.06], [4.15, 4.04, 37.71], [2.71, 2.02, 36.51], [5.59, 2.02, 36.51], [1.3, 4.04, 35.26], [4.16, 2.02, 34.07], [2.72, 4.04, 32.82], [5.57, 4.04, 32.83], [1.27, 6.05, 31.61], [4.11, 4.04, 30.29], [2.69, 1.98, 29.09], [5.53, 1.98, 29.16], [1.26, 4.04, 28.23]], "relaxed_positions_A": [[4.3, 4.04, 6.6], [1.41, 4.04, 6.6], [2.86, 2.2, 7.88], [2.86, 5.88, 7.88], [5.71, 0.0, 8.17], [5.71, 4.04, 7.7], [5.71, 6.05, 7.84], [5.71, 2.03, 7.85], [1.37, 4.04, 9.25], [4.34, 4.04, 9.25], [1.54, 8.07, 9.32], [4.17, 8.07, 9.32], [0.0, 5.98, 10.7], [0.0, 2.1, 10.69], [2.85, 4.04, 10.71], [2.86, 0.0, 10.75], [2.85, 1.92, 10.73], [2.85, 6.16, 10.74], [4.22, 0.0, 12.09], [1.49, 0.0, 12.09], [4.35, 4.04, 12.22], [1.36, 4.04, 12.22], [2.86, 2.02, 13.58], [2.86, 6.06, 13.58], [0.0, 0.0, 13.58], [0.0, 4.04, 13.58], [0.0, 5.97, 13.58], [0.0, 2.11, 13.58], [1.36, 4.04, 14.95], [4.35, 4.04, 14.95], [1.49, 0.0, 15.07], [4.22, 0.0, 15.07], [0.0, 6.06, 16.44], [0.0, 2.02, 16.44], [2.86, 4.04, 16.44], [2.86, 0.0, 16.44], [2.86, 1.93, 16.44], [2.86, 6.15, 16.44], [4.22, 0.0, 17.8], [1.49, 0.0, 17.8], [4.35, 4.04, 17.93], [1.36, 4.04, 17.93], [2.86, 2.02, 19.29], [2.86, 6.06, 19.29], [0.0, 0.0, 19.29], [0.0, 4.04, 19.29], [0.0, 5.97, 19.29], [0.0, 2.11, 19.29], [1.36, 4.04, 20.66], [4.35, 4.04, 20.66], [1.51, 0.0, 20.82], [4.25, 8.08, 20.83], [0.02, 6.03, 22.15], [0.02, 2.04, 22.15], [2.84, 4.04, 22.16], [2.87, -0.0, 22.17], [2.87, 1.92, 22.16], [2.87, 6.16, 22.16], [4.18, 8.08, 23.61], [1.52, 0.0, 23.56], [4.35, 4.04, 23.54], [1.42, 4.04, 23.65], [2.83, 2.09, 25.1], [2.83, 5.99, 25.1], [0.03, 0.0, 24.84], [5.6, 4.04, 24.96], [5.69, 5.98, 24.91], [5.69, 2.09, 24.91], [1.41, 4.04, 26.26], [4.34, 4.04, 26.24], [4.08, 6.06, 41.38], [2.68, 8.07, 40.12], [5.48, 8.08, 40.12], [1.23, 2.02, 39.04], [4.08, 8.07, 37.69], [2.65, 6.06, 36.49], [5.52, 6.05, 36.49], [1.23, 8.07, 35.25], [4.09, 6.06, 34.05], [2.66, 8.07, 32.8], [5.49, 8.08, 32.79], [1.21, 2.02, 31.62], [4.04, -0.0, 30.32], [2.62, 6.09, 29.16], [5.48, 6.1, 29.18], [1.16, -0.0, 27.68], [4.08, 2.02, 41.38], [2.68, 4.03, 40.12], [5.48, 4.04, 40.12], [1.23, 6.06, 39.04], [4.08, 4.04, 37.69], [2.65, 2.02, 36.49], [5.52, 2.02, 36.49], [1.23, 4.04, 35.25], [4.09, 2.02, 34.05], [2.67, 4.04, 32.8], [5.49, 4.04, 32.8], [1.21, 6.05, 31.62], [4.07, 4.04, 30.29], [2.62, 1.98, 29.16], [5.48, 1.97, 29.18], [1.2, 4.04, 28.25]], "largest_force_eV_per_A": 0.024}, "notes_on_the_results": {"warnings": ["Ba₂MgWO₆'s bare levels, and so the dipole, are those of its partly filled plane, and may be far from a real surface's. So may the line-up, where the crystals hardly bond."]}, "run_times": ["structure search with the learned potential PET-MAD and D3 (102 atoms): 162 s on 16 vCPUs (AMD EPYC).", "r²SCAN+rVV10 potentials and edges of a bulk crystal in our DFT code (10 atoms): 14 s on 16 vCPUs (AMD EPYC).", "HSE06 band edges of a bulk crystal in our DFT code (10 atoms): 14 s on 16 vCPUs (AMD EPYC).", "r²SCAN+rVV10 relaxation of a slab in our DFT code, 3 runs (32 to 102 atoms): 45 to 340 s each on 16 vCPUs (AMD EPYC).", "r²SCAN+rVV10 single point of a slab in our DFT code, 3 runs (32 to 102 atoms): 36 to 201 s each on 16 vCPUs (AMD EPYC)."]}